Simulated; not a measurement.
{"series": "Grain boundaries in TiN (rock salt): twist on (111)", "what_changes": "the twist angle", "about": "These values are gathered from the members' own records, and the series may have further members that aren't given here. A pair of members is compared in the methods that have both. The methods disagree on it if two put it in opposite orders, each by more than any stated margin, and it's otherwise too close to tell if one is within that margin. Signs are counted likewise. A percentage is null where the mean size is within the margin. Agreement between methods doesn't show that they're right.", "quantities": [{"quantity": "the boundary's energy, in J/m²", "methods_and_checks": [{"for": ["21.8°, Σ21 (111) twist boundary", "38.2°, Σ7 (111) twist boundary"], "about": "DFT at 0 K in the DFT code, on the lowest form that a search with potentials found, but for any that was set aside. r²SCAN relaxed it, and PBEsol and RPBE are single points, scaled to their own bulk volumes. The boundary has the crystal's own composition. The parted faces keep the boundary's repeat, with no larger reconstruction, and may keep part of the boundary. A larger repeat or a further search may find a weaker cut. Our energies of conducting compounds' boundaries have no lab check, as we found no usable measurement."}, {"for": ["60°, Σ3 (111)[1-10] symmetric tilt boundary"], "about": "DFT at 0 K in the DFT code, on the lowest form that a search with potentials found, but for any that was set aside. r²SCAN relaxed it, and PBEsol and RPBE are single points, scaled to their own bulk volumes. The boundary has the crystal's own composition. The parted faces keep the boundary's repeat, or a small multiple of it, with no larger reconstruction, and may keep part of the boundary. A larger repeat or a further search may find a weaker cut. Our energies of conducting compounds' boundaries have no lab check, as we found no usable measurement."}], "members": [{"member": "21.8°, Σ21 (111) twist boundary", "note": "With all its atoms free, the cleaved cell's thin grains or its second boundary changed, and r²SCAN's work of separation was 4.10 J/m². So the half of it around that boundary was held, which can leave the work a few per cent high.", "r²SCAN": 1.785, "PBEsol": 1.855, "RPBE": 1.538}, {"member": "38.2°, Σ7 (111) twist boundary", "r²SCAN": 1.746, "PBEsol": 1.81, "RPBE": 1.507}, {"member": "60°, Σ3 (111)[1-10] symmetric tilt boundary", "note": "On average its cut runs about 3 Å to one side of the boundary's plane, so one face may keep most or all of the boundary.", "r²SCAN": 0.437, "PBEsol": 0.398, "RPBE": 0.389}], "agreement": {"margin": 0.02, "all methods": {"on_each_member's_sign": {"agree": 3, "disagree": 0}, "on_each_pair's_order": {"agree": 3, "disagree": 0}}, "PBEsol against r²SCAN": {"on_each_member's_sign": {"agree": 3, "disagree": 0}, "on_each_pair's_order": {"agree": 3, "disagree": 0}, "mean_difference": 0.0317, "mean_absolute_difference_as_percent_of_the_mean_size": 4.4, "mean_absolute_difference_in_changes_between_members_as_percent_of_their_mean_size": 8.1}, "RPBE against r²SCAN": {"on_each_member's_sign": {"agree": 3, "disagree": 0}, "on_each_pair's_order": {"agree": 3, "disagree": 0}, "mean_difference": -0.178, "mean_absolute_difference_as_percent_of_the_mean_size": 13.5, "mean_absolute_difference_in_changes_between_members_as_percent_of_their_mean_size": 14.8}}}, {"quantity": "the work of separation, in J/m²", "methods_and_checks": [{"for": ["21.8°, Σ21 (111) twist boundary", "38.2°, Σ7 (111) twist boundary"], "about": "DFT at 0 K in the DFT code, on the lowest form that a search with potentials found, but for any that was set aside. r²SCAN relaxed it, and PBEsol and RPBE are single points, scaled to their own bulk volumes. The boundary has the crystal's own composition. The parted faces keep the boundary's repeat, with no larger reconstruction, and may keep part of the boundary. A larger repeat or a further search may find a weaker cut. Our energies of conducting compounds' boundaries have no lab check, as we found no usable measurement."}, {"for": ["60°, Σ3 (111)[1-10] symmetric tilt boundary"], "about": "DFT at 0 K in the DFT code, on the lowest form that a search with potentials found, but for any that was set aside. r²SCAN relaxed it, and PBEsol and RPBE are single points, scaled to their own bulk volumes. The boundary has the crystal's own composition. The parted faces keep the boundary's repeat, or a small multiple of it, with no larger reconstruction, and may keep part of the boundary. A larger repeat or a further search may find a weaker cut. Our energies of conducting compounds' boundaries have no lab check, as we found no usable measurement."}], "members": [{"member": "21.8°, Σ21 (111) twist boundary", "note": "With all its atoms free, the cleaved cell's thin grains or its second boundary changed, and r²SCAN's work of separation was 4.10 J/m². So the half of it around that boundary was held, which can leave the work a few per cent high.", "r²SCAN": 4.11, "PBEsol": 4.33, "RPBE": 3.1}, {"member": "38.2°, Σ7 (111) twist boundary", "r²SCAN": 4.43, "PBEsol": 4.65, "RPBE": 3.42}, {"member": "60°, Σ3 (111)[1-10] symmetric tilt boundary", "note": "On average its cut runs about 3 Å to one side of the boundary's plane, so one face may keep most or all of the boundary.", "r²SCAN": 5.65, "PBEsol": 5.89, "RPBE": 4.4}], "agreement": {"margin": 0.04, "all methods": {"on_each_member's_sign": {"agree": 3, "disagree": 0}, "on_each_pair's_order": {"agree": 3, "disagree": 0}}, "PBEsol against r²SCAN": {"on_each_member's_sign": {"agree": 3, "disagree": 0}, "on_each_pair's_order": {"agree": 3, "disagree": 0}, "mean_difference": 0.227, "mean_absolute_difference_as_percent_of_the_mean_size": 4.8, "mean_absolute_difference_in_changes_between_members_as_percent_of_their_mean_size": 1.3}, "RPBE against r²SCAN": {"on_each_member's_sign": {"agree": 3, "disagree": 0}, "on_each_pair's_order": {"agree": 3, "disagree": 0}, "mean_difference": -1.09, "mean_absolute_difference_as_percent_of_the_mean_size": 23.0, "mean_absolute_difference_in_changes_between_members_as_percent_of_their_mean_size": 15.6}}}, {"quantity": "the excess volume, in Å³/Å²", "methods_and_checks": [{"for": ["21.8°, Σ21 (111) twist boundary", "38.2°, Σ7 (111) twist boundary"], "about": "DFT at 0 K in the DFT code, on the lowest form that a search with potentials found, but for any that was set aside. r²SCAN relaxed it, and PBEsol and RPBE are single points, scaled to their own bulk volumes. The boundary has the crystal's own composition. The parted faces keep the boundary's repeat, with no larger reconstruction, and may keep part of the boundary. A larger repeat or a further search may find a weaker cut. Our energies of conducting compounds' boundaries have no lab check, as we found no usable measurement."}, {"for": ["60°, Σ3 (111)[1-10] symmetric tilt boundary"], "about": "DFT at 0 K in the DFT code, on the lowest form that a search with potentials found, but for any that was set aside. r²SCAN relaxed it, and PBEsol and RPBE are single points, scaled to their own bulk volumes. The boundary has the crystal's own composition. The parted faces keep the boundary's repeat, or a small multiple of it, with no larger reconstruction, and may keep part of the boundary. A larger repeat or a further search may find a weaker cut. Our energies of conducting compounds' boundaries have no lab check, as we found no usable measurement."}], "members": [{"member": "21.8°, Σ21 (111) twist boundary", "note": "With all its atoms free, the cleaved cell's thin grains or its second boundary changed, and r²SCAN's work of separation was 4.10 J/m². So the half of it around that boundary was held, which can leave the work a few per cent high.", "r²SCAN": 0.24}, {"member": "38.2°, Σ7 (111) twist boundary", "r²SCAN": 0.23}, {"member": "60°, Σ3 (111)[1-10] symmetric tilt boundary", "note": "On average its cut runs about 3 Å to one side of the boundary's plane, so one face may keep most or all of the boundary.", "r²SCAN": 0.09}]}]}